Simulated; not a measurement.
{"property": "nucleation of a metal on a surface: a small cluster, flat against heaped", "metal": "W", "atoms": 5, "substrate": "θ-TaN(0001), with a full layer of NH in the places of the next N", "series": ["W clusters on θ-TaN(0001), with a full layer of NH in the places of the next N, by the number of atoms", "Clusters of 5 atoms on θ-TaN(0001), with a full layer of NH in the places of the next N, by the metal", "Clusters of 5 W atoms, by the substrate"], "slab": "The slab was cut from the bulk crystal, with 7 atomic layers, and Ta outermost on both sides before its top was covered. The lowest 3 are held at the bulk's places. Its cell has 108 atoms. θ-TaN has the structure of WC, and isn't the usual hexagonal phase, ε. Barrier films are mostly cubic or amorphous. The full, ordered layer is an idealised ending.", "method": "Plane-wave PAW DFT, with a dipole correction, a 3×3 k-mesh and 0.15 eV of Gaussian smearing, from which the energies are extrapolated to none. PBEsol (cutoff 510 eV) chose the structures. r²SCAN+rVV10 (510 eV) and RPBE (510 eV) relaxed those again wherever they give a value, with no wider search. All are on r²SCAN+rVV10's lattice. In the DFT code each final energy had a search for lower electronic states with collinear spins, which doesn't try every magnetic order. There is no spin–orbit, zero-point or thermal term, and no vibrations were calculated. The free atom is in each method's lowest state, which needn't be the real atom's.", "search": "The learned potentials PET-MAD-S v1.6.0 and PET-OMat-S v1.0.0 (with D3) and a third one relaxed 602 random, grown and altered starts, some of them as deep as the lone adatom, and any that split or came within 4.3 Å of its periodic image was dropped. PBEsol at 450 eV on a 2×2 k-mesh shifted off Γ began to relax 19 of their low structures, and went on with 6, of which 4 had the full settings. A potential also chose some of the relaxations' steps, but every structure here ends on DFT's own forces (at most 0.06 eV/Å, or 0.08 in the other relaxed methods).", "definitions": "A cluster is heaped if an atom sits on top of others, or stands over 1.2 Å above one and clearly further from the slab, so an upright one counts. Any other is called flat, and can be tilted, puckered or even three-dimensional. Either may be a saddle. One under which a bond of the slab has parted counts apart, as reacted. Reactions, alloying and defects weren't searched for. But for their difference, the energies are of the lower of flat and heaped, and a positive binding is a gain.", "known_errors": "This method missed our own marks against measurements. In r²SCAN+rVV10, dimers' binding on metals had a median error of 47% (0.09 eV; always guessing the measured median gives 34%), too strong in 6 of 14, with the right sign in 10 of 11 changes over 0.1 eV. Lone atoms' binding, nearly all on metals, had a median error of 26% (0.53 eV; always guessing the measured median gives 15%), too strong in 21 of 26, with the right sign in 48 of 62 changes over 0.1 eV. Whether the flat cluster of six is the lower gave the observed wetting in 50 of 59 pairs, and wrongly said 'wets' in 9 and 'does not wet' in 0, while guessing that metals alone are wetted gets 50. No nitride, silica or passivated face was among these. A search of twice the effort from another seed, on 25 random pairs of this sort, ended over 0.1 eV lower for 8 of 129 structures and as much higher for 1 (by at most 1.2 eV, or 11% of that one's binding against free atoms). It found 6 forms that the first hadn't, and missed 3. With a denser mesh (and a metal one layer thicker) or a wider sheet, the binding per atom of 12 clusters of four against free atoms moved by at most 0.09 eV (2%). Heaped less flat moved by at most 0.11 eV (10% of its mean size), but for one case whose new search missed the lowest heap, by 2.0 eV.", "doubts": ["Some of these results are doubtful; see the notes after them."], "energies_eV": {"heaped less flat, for the whole cluster (positive if flat is lower)": {"PBEsol": -5.49, "r²SCAN+rVV10": -4.97}, "binding per atom, against lone adatoms": {"PBEsol": 1.08, "r²SCAN+rVV10": 0.87}, "binding of the last atom, against a lone adatom": {"PBEsol": 1.07, "r²SCAN+rVV10": 0.81}, "energy per atom over the bulk metal": {"PBEsol": 2.98, "r²SCAN+rVV10": 3.13}, "binding per atom, against free atoms": {"PBEsol": 6.16, "r²SCAN+rVV10": 5.23}, "binding against two clusters, of 3 and 2 atoms": {"PBEsol": 2.31, "r²SCAN+rVV10": 1.94}}, "agreement_on_the_sign": {"heaped less flat, for the whole cluster (positive if flat is lower)": "all 2 methods agree", "binding per atom, against lone adatoms": "all 2 methods agree"}, "changes_of_form": ["In RPBE the heaped cluster reacted with the surface."], "reacted_over_the_lowest_intact_in_PBEsol_eV": -6.79, "structures_in_PBEsol": {"surface_cell_ang": [[10.15, 0.0], [-5.07, 8.79]], "flat": {"shape": "planar", "raised_atoms": 0, "distances_between_neighbours_ang": [2.25, 2.34, 2.37, 2.48, 2.57, 2.64, 2.67], "each_atom's_nearest_in_the_slab_ang": ["N 2.01, H 2.23", "N 2.06, H 2.12", "N 2.00, H 2.10", "N 2.00, H 2.24", "N 2.06, H 2.27"], "heights_over_the_clean_slab's_highest_atom_but_H_ang": [2.26, 2.17, 2.08, 2.18, 2.24], "largest_move_of_a_slab_atom_but_H_ang": 0.31, "bader_charge_e": 1.78, "atoms'_Hirshfeld_moments_muB": [0.3, 0.3, 0.1, 0.1, 0.1], "moment_of_the_cell_muB": 1.0, "work_function_eV": 4.02, "binding_within_the_cluster_lifted_off_and_frozen_eV": 20.42, "binding_of_that_frozen_cluster_to_the_slab_eV": 4.9, "distance_to_its_periodic_image_ang": 5.7, "atoms_from_its_middle_ang": ["W 1.97 1.86 0.07", "W 1.59 -0.45 -0.02", "W -0.39 0.85 -0.11", "W -0.68 -1.80 -0.01", "W -2.49 -0.46 0.06"], "nearest_slab_atoms_ang": ["N -0.58 0.90 -2.10", "N -0.51 -2.12 -1.98", "N 2.07 2.31 -1.88", "N -3.01 -0.50 -1.93", "N 1.98 -0.52 -2.04", "H -1.58 1.26 -1.79", "H 2.95 -0.19 -1.62", "H 1.97 3.35 -1.58", "H 0.32 -2.79 -1.76", "H -3.92 -0.99 -1.62", "H 4.60 0.94 -1.13", "H -3.05 -3.36 -1.14", "H -0.51 3.84 -1.17", "H -3.07 2.42 -1.14", "H 2.15 -3.53 -1.14"]}, "heaped": {"shape": "three-dimensional", "raised_atoms": 2, "distances_between_neighbours_ang": [2.25, 2.41, 2.51, 2.51, 2.53, 2.53, 2.72, 2.86, 2.86], "each_atom's_nearest_in_the_slab_ang": ["H 2.70, N 3.04", "N 2.11, N 2.11, N 2.21", "N 2.09, N 2.10, N 2.12", "N 2.09, N 2.10, N 2.12", "N 3.52"], "heights_over_the_clean_slab's_highest_atom_but_H_ang": [3.2, 1.08, 1.26, 1.26, 3.37], "largest_move_of_a_slab_atom_but_H_ang": 0.82, "bader_charge_e": 2.17, "atoms'_Hirshfeld_moments_muB": [0.0, 0.0, 0.0, 0.0, 0.0], "moment_of_the_cell_muB": 0.0, "work_function_eV": 3.12, "binding_within_the_cluster_lifted_off_and_frozen_eV": 23.17, "binding_of_that_frozen_cluster_to_the_slab_eV": 7.63, "distance_to_its_periodic_image_ang": 7.5, "atoms_from_its_middle_ang": ["W 0.70 1.21 1.17", "W -0.79 -1.37 -0.95", "W -0.92 1.13 -0.78", "W 1.44 -0.23 -0.78", "W -0.42 -0.73 1.34"], "nearest_slab_atoms_ang": ["N 0.84 1.45 -1.87", "N 1.08 -2.17 -1.50", "N -2.42 -0.15 -1.50", "N -1.80 2.72 -1.88", "N 3.25 -0.20 -1.88", "N -1.79 -3.11 -1.89", "H 1.27 2.21 -1.28", "H 3.92 -0.08 -1.09", "H -2.04 3.36 -1.09", "H -2.08 -3.60 -1.03", "H -3.29 -0.21 -0.95", "H 1.46 -2.95 -0.95", "Ta -0.07 -0.12 -3.30", "Ta -0.09 -3.14 -3.20", "Ta -2.67 -1.64 -3.20", "Ta -2.70 1.25 -3.20", "Ta 2.43 -1.71 -3.20", "Ta -0.13 2.76 -3.28", "Ta 2.45 1.27 -3.28"]}, "reacted": {"shape": "planar", "distances_between_neighbours_ang": [2.57, 2.63, 2.7, 2.7, 2.78, 3.0, 3.06], "each_atom's_nearest_in_the_slab_ang": ["H 1.85, H 1.88, H 1.95, N 2.11, N 2.17, N 2.25", "H 1.88, H 1.96, N 1.99, N 2.00, N 2.12", "H 1.74, N 1.90, H 1.90, N 2.12, N 2.15", "H 1.73, H 1.96, N 1.97, N 2.09", "H 1.81, H 1.94, N 1.97, N 2.00"], "heights_over_the_clean_slab's_highest_atom_but_H_ang": [1.47, 1.22, 1.24, 1.33, 1.3], "slab_bonds_parted": {"H–N": 7}, "largest_move_of_a_slab_atom_but_H_ang": 0.2, "bader_charge_e": 7.4, "atoms'_Hirshfeld_moments_muB": [0.0, 0.0, 0.0, 0.0, 0.0], "moment_of_the_cell_muB": 0.0, "work_function_eV": 4.42, "distance_to_its_periodic_image_ang": 5.1, "atoms_from_its_middle_ang": ["W -0.39 0.86 0.16", "W -0.65 -1.81 -0.09", "W -3.02 -0.67 -0.08", "W 2.04 -0.47 0.02", "W 2.01 2.09 -0.01"], "nearest_slab_atoms_ang": ["H 2.70 -1.51 1.24", "H -4.14 -0.36 1.22", "H 2.87 0.94 1.09", "H -2.04 0.83 0.98", "H 0.48 2.19 1.17", "H -2.14 -1.94 1.05", "N -3.96 -1.95 -1.13", "H 0.26 -0.65 1.20", "N 1.04 1.07 -1.38", "N 3.56 -0.44 -1.23", "N -1.33 -0.41 -1.33", "N 3.61 2.45 -1.16", "N -1.38 -3.31 -1.20", "N 1.12 -1.83 -1.27", "N -3.93 0.96 -1.14", "N -1.36 2.39 -1.17", "N 1.13 3.89 -1.16", "H -4.37 1.48 -0.35", "H -1.71 2.99 -0.40", "H 0.85 4.40 -0.31", "Ta -2.26 -1.88 -2.58", "Ta 2.81 1.04 -2.58", "Ta 0.28 -3.36 -2.52", "Ta -4.85 -0.42 -2.47", "Ta 2.80 -1.92 -2.54", "Ta 0.28 -0.41 -2.67", "Ta -2.30 1.07 -2.54", "Ta 0.24 2.54 -2.59", "H 3.59 -3.22 -0.28", "Ta 2.83 4.01 -2.45"]}}, "lone_adatom": {"binding_against_the_free_atom_eV": {"PBEsol": 5.09, "r²SCAN+rVV10": 4.36, "RPBE": 3.58}, "in_PBEsol": {"each_atom's_nearest_in_the_slab_ang": ["N 1.88, N 1.95, N 2.01"], "heights_over_the_clean_slab's_highest_atom_but_H_ang": [0.93], "largest_move_of_a_slab_atom_but_H_ang": 0.54, "bader_charge_e": 0.99, "atoms'_Hirshfeld_moments_muB": [0.6], "moment_of_the_cell_muB": 0.7, "work_function_eV": 2.93}}, "free_atom's_unpaired_electrons": {"PBEsol": 6.0, "r²SCAN+rVV10": 6.0, "RPBE": 6.0}, "bulk_metal_cohesive_energy_eV": {"PBEsol": 9.14, "r²SCAN+rVV10": 8.35, "RPBE": 7.66}, "clean_slab_in_PBEsol": {"work_function_eV": 2.85}, "other_runs": "Those of the lone adatom, the clean slab and the other references are in this pair's record of two atoms, and each smaller cluster's in its own.", "notes_on_the_results": {"doubts": ["With 5 W a learned potential gave a lower structure that came too near its periodic image, such as an endless chain, so a larger cell may hold a lower and longer shape.", "With 1, 2, 3, 4 and 5 W a reacted structure lies lower in PBEsol, so the intact ones that the energies use are only metastable.", "The program questioned the state or energy of the heaped cluster of 4 in r²SCAN+rVV10 (unconfirmed_state) and the clean slab in r²SCAN+rVV10 (lower_energy_magnetic_state).", "The clean slab is magnetic in r²SCAN+rVV10, which may be an artefact, and the energies there include whatever of that magnetism the metal quenches."]}, "run_times": ["relaxations with a learned potential, and not DFT, 4 runs (113 atoms): 2 to 21 s each on one shared H100.", "search for a cluster's structures on the learned potential PET-MAD-S v1.6.0 (113 atoms): 1,023 s on 8 vCPUs (AMD EPYC).", "search for a cluster's structures on the learned potential PET-OMat-S v1.0.0 (113 atoms): 1,063 s on 8 vCPUs (Intel Xeon).", "PBEsol points of a first look at a cluster, in the DFT code, 7 runs (113 atoms): 139 to 201 s each on 16 vCPUs (AMD EPYC).", "PBEsol points of a first look at a cluster (first steps chosen on PET-MAD-S v1.6.0, corrected to them), in the DFT code, 4 runs (113 atoms): 191 to 316 s each on 16 vCPUs (AMD EPYC).", "PBEsol points of a first look at a cluster (first steps chosen on PET-OMat-S v1.0.0, corrected to them), in the DFT code, 6 runs (113 atoms): 190 to 276 s each on 16 vCPUs (AMD EPYC).", "PBEsol points that relax a cluster (first steps chosen on PET-MAD-S v1.6.0, corrected to them), in the DFT code (113 atoms): 535 s on 16 vCPUs (AMD EPYC).", "PBEsol points that relax a cluster (first steps chosen on PET-MAD-S v1.6.0, corrected to them), in the DFT code (113 atoms): 271 s on 8 vCPUs (AMD EPYC).", "PBEsol points that relax a cluster, in the DFT code (113 atoms): 228 s on 8 vCPUs (AMD EPYC).", "PBEsol points that relax a cluster, with the search for lower states (first steps chosen on PET-MAD-S v1.6.0, corrected to them), in the DFT code (113 atoms): 1,057 s on 32 vCPUs (Intel Xeon).", "PBEsol points that relax a cluster, with the search for lower states, in the DFT code, 2 runs (113 atoms): 557 to 568 s each on 32 vCPUs (AMD EPYC, Intel Xeon).", "search for a cluster's structures at the lone adatom's depth, on the learned potential PET-MAD-S v1.6.0, 2 runs (113 atoms): 233 to 242 s each on 16 vCPUs (AMD EPYC).", "search for a cluster's structures at the lone adatom's depth, on the learned potential PET-OMat-S v1.0.0, 2 runs (113 atoms): 144 to 165 s each on 16 vCPUs (AMD EPYC).", "PBEsol points of a first look at a cluster (first steps chosen on PET-MAD-S v1.6.0, corrected to them), in the DFT code (113 atoms): 33 s on one H100.", "PBEsol points of a first look at a cluster (first steps chosen on PET-OMat-S v1.0.0, corrected to them), in the DFT code (113 atoms): 22 s on one H100.", "PBEsol points that relax a cluster (first steps chosen on PET-MAD-S v1.6.0, corrected to them), in the DFT code (113 atoms): 19 s on one H100.", "PBEsol points that relax a cluster (first steps chosen on PET-OMat-S v1.0.0, corrected to them), in the DFT code (113 atoms): 26 s on one H100.", "PBEsol points that relax a cluster, with the search for lower states (first steps chosen on PET-MAD-S v1.6.0, corrected to them), in the DFT code (113 atoms): 45 s on one H100.", "r²SCAN+rVV10 points that relax a cluster, with the search for lower states (first steps chosen on PET-MAD-S v1.6.0, corrected to them), in the DFT code (113 atoms): 2,966 s on 32 vCPUs (AMD EPYC).", "RPBE points that relax a cluster, with the search for lower states (first steps chosen on PET-MAD-S v1.6.0, corrected to them), in the DFT code (113 atoms): 1,107 s on 32 vCPUs (AMD EPYC).", "PBEsol single points of a cluster lifted off its slab, with the search for lower states, in the DFT code, 2 runs (5 atoms): 87 to 108 s each on 8 vCPUs (AMD EPYC).", "r²SCAN+rVV10 points that relax a cluster, with the search for lower states, in the DFT code (113 atoms): 4,733 s on 32 vCPUs (Intel Xeon).", "RPBE points that relax a cluster, with the search for lower states, in the DFT code (113 atoms): 943 s on 32 vCPUs (AMD EPYC)."]}